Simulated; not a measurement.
{"title": "Cl dissolved in Al₃Sc, between its sites and at its vacancies", "series": ["Cl in intermetallic compounds, at vacancies", "Cl in intermetallic compounds, between the sites", "Light impurities in Al₃Sc, at Al vacancies", "Light impurities in Al₃Sc, at Sc vacancies", "Light impurities in Al₃Sc, between the sites"], "method": "Plane-wave PAW DFT in VASP 6.6.1, in a neutral periodic cell of the ideal crystal, of fixed size, with no spin–orbit coupling. The supercells have no spin, though PBEsol tested the guest's main structures for a moment. The learned potentials PET-OMat-S 1.0 and PET-MAD-S 1.6 proposed structures and shaped the optimiser's steps, and give none of the values. r²SCAN relaxed them with quicker settings: a coarse 2×2×2 k-mesh, a smearing of 0.2 eV, a cutoff of 400 eV, and softer PAW datasets, some with fewer semicore shells. Those also gave the guest's force constants, by central differences with the host held still. Its final energies are single points at 500 eV, with the recommended or harder datasets, on a 5×5×5 mesh in the coarse mesh's density (Harris's energy), extrapolated from a smearing of 0.1 eV to none. For those each structure was given any symmetry that it had within 0.1 Å, and stretched to those datasets' lattice, which was relaxed at 800 eV. r²SCAN+rVV10, PBEsol and RPBE gave single points at those structures on the coarse mesh, stretched to each one's own lattice (for r²SCAN+rVV10 only to first order, by the pressure), and take r²SCAN's correction for the mesh and its force constants. Each relaxed its own gases and elements.", "search": "Each potential relaxed the guest from starts all over the crystal and within 2.8 Å of each vacancy, and shook the lowest forms. Forms with a neighbour of another element in the vacancy, and the guest at that neighbour's site, were also sought. r²SCAN screened the unlike low ones by single points, and relaxed the likeliest. A lower form can be missed, and the guest meets no other defect or guest. Twenty random cases were searched again, harder and from another seed but with the same potentials. They gave no lower interstitial, and one trap that was 0.04 eV lower. ", "definitions": "A solution energy is that of putting one guest atom in the crystal, in the lowest form found, and is positive where that costs energy. It's static unless it has the zero-point energies, of the guest and the gas alone. At a vacancy the guest may take the empty site or lie beside it, and the removed atom joins its own pure element (face-centred cubic Al; hexagonal close-packed Sc), so those energies are lower in a crystal that is poor in that element, and the sites are not for one equilibrium. A binding energy is that gained when an interstitial guest meets a vacancy that is already there. A solubility is the guests per host atom in equilibrium with 1 bar of each named gas, for an ideal gas and guests that don't meet. Above about −2 it only says how far the guest's activity must fall for the solution to be dilute, and any compound that the guest forms with the host would cap it. Values at a temperature count the guest's own harmonic vibrations and its equivalent places, but not the host's vibrations, expansion, melting or changes of phase, which can be worth a decade or two. A relaxation volume is the defect's swelling of the crystal at a fixed shape: the rise in the cell's pressure times its volume, over the bulk modulus for an even scaling of the perfect crystal. A free crystal's can differ much where the crystal is anisotropic or its atoms shift under pressure, and a small one even in sign. The strain energy is roughly what the even swelling would release, and hasn't been taken off.", "known_errors": "We found no sound measurement for this sort of guest and host, so these values are unchecked. In tests, a still finer mesh moved solution and binding energies by up to 0.07 eV (6%) in eight cases, harder datasets at 600 eV by up to 0.04 eV (1%) in six, and a self-consistent density moved five solution energies by up to 0.03 eV (1%). Seventeen metals' vacancies were within 3% of a second program's. The fine mesh's own correction can be 0.6 eV (20 to 60%), so the other methods, which borrow it, aren't wholly independent. The cell's size wasn't tested. Relaxation volumes come from the coarse mesh, and were up to 12% off for five interstitials, and probably about 20% for copper's vacancy, though one doubtful test gave 50%.", "host": {"name": "Al₃Sc", "structure": "Cu₃Au type", "space_group": "Pm-3m (221)", "r²SCAN lattice constants, Å": [4.087, 4.087, 4.087], "r²SCAN bulk modulus, under a uniform stretch with no relaxation, GPa": 92, "supercell": "108 sites, about 12 Å or more from their images", "formation energy, eV per atom": {"r²SCAN": -0.49, "r²SCAN+rVV10": -0.49, "PBEsol": -0.47, "RPBE": -0.44}, "r²SCAN mean Bader charges, e": {"Al": -0.42, "Sc": 1.25}}, "forms": {"as an interstitial": {"solution energy, eV": {"from Cl₂ gas": {"static": {"r²SCAN": 3.34, "r²SCAN+rVV10": 3.21, "PBEsol": 3.15, "RPBE": 3.4}, "with zero-point energies": {"r²SCAN": 3.36, "r²SCAN+rVV10": 3.23, "PBEsol": 3.17, "RPBE": 3.42}}, "from HCl, leaving H₂": {"static": {"r²SCAN": 4.32, "r²SCAN+rVV10": 4.18, "PBEsol": 4.09, "RPBE": 4.31}, "with zero-point energies": {"r²SCAN": 4.31, "r²SCAN+rVV10": 4.17, "PBEsol": 4.08, "RPBE": 4.3}}}, "agreement": "r²SCAN, r²SCAN+rVV10, PBEsol and RPBE put the static solution energy from Cl₂ gas from 3.15 to 3.40 eV, a spread of 7% of r²SCAN's value.", "log₁₀ of the solubility in this form": {"under Cl₂": {"100 °C": {"r²SCAN": -49.0, "r²SCAN+rVV10": -47.3, "PBEsol": -46.4, "RPBE": -49.8}, "400 °C": {"r²SCAN": -28.7, "r²SCAN+rVV10": -27.7, "PBEsol": -27.3, "RPBE": -29.1}, "800 °C": {"r²SCAN": -19.2, "r²SCAN+rVV10": -18.6, "PBEsol": -18.3, "RPBE": -19.5}}, "under HCl and H₂": {"100 °C": {"r²SCAN": -62.3, "r²SCAN+rVV10": -60.5, "PBEsol": -59.2, "RPBE": -62.2}, "400 °C": {"r²SCAN": -36.3, "r²SCAN+rVV10": -35.2, "PBEsol": -34.5, "RPBE": -36.2}, "800 °C": {"r²SCAN": -24.1, "r²SCAN+rVV10": -23.5, "PBEsol": -23.0, "RPBE": -24.1}}}, "r²SCAN's lowest form": {"form": "The guest lies 1.25 Å from the nearest site, which is one of Al. Site with no atom of its own within 0.7 Å: Al (1.3 Å from the guest). An atom of Al (2.2 Å from the guest) lies off the sites, or shares one.", "guest's nearest atoms' distances, Å": {"Al": [2.21, 2.24, 2.65, 2.65], "Sc": [2.62, 2.62]}, "guest's Bader charge, e": -1.35, "guest's Bader volume, Å³": 19.7, "quanta of the guest's vibrations, meV": [16, 26, 38], "relaxation volume, Å³": 30.2, "strain energy of the fixed cell, eV": 0.14, "atoms around the guest (x y z from it, Å)": "Al -0.88 0.00 -2.03; Al 1.86 0.00 1.25; Sc 1.31 -2.03 -1.03; Sc 1.31 2.03 -1.03; Al -0.79 -2.27 1.13; Al -0.79 2.27 1.13; Al -2.82 0.00 1.03; Al -0.69 0.00 3.05; Al 1.47 0.00 -3.16"}, "other low forms": [{"static energy over that form, eV": {"r²SCAN": 0.05, "r²SCAN+rVV10": 0.05, "PBEsol": 0.04, "RPBE": 0.04}, "in r²SCAN": {"form": "The guest lies 1.67 Å from the nearest site, which is one of Al.", "guest's nearest atoms' distances, Å": {"Al": [2.23, 2.23, 2.23], "Sc": [2.45]}, "guest's Bader charge, e": -1.39, "guest's Bader volume, Å³": 19.6, "quanta of the guest's vibrations, meV": [33, 34, 34], "relaxation volume, Å³": 31.7, "strain energy of the fixed cell, eV": 0.16, "atoms around the guest (x y z from it, Å)": "Al -1.88 -0.85 -0.85; Al 0.85 1.88 -0.85; Al 0.85 -0.85 1.88; Sc -1.41 1.41 1.41; Al 0.72 -0.72 -2.82; Al 0.72 -2.82 -0.72; Al 2.82 -0.72 -0.72; Sc -1.35 1.35 -2.82; Sc -1.35 -2.82 1.35; Sc 2.82 1.35 1.35"}}]}, "at the Al vacancy": {"lone vacancy's formation energy, eV": {"r²SCAN": 1.53, "r²SCAN+rVV10": 1.59, "PBEsol": 1.6, "RPBE": 1.36}, "solution energy, with the making of the vacancy, eV": {"from Cl₂ gas": {"static": {"r²SCAN": 1.46, "r²SCAN+rVV10": 1.31, "PBEsol": 1.23, "RPBE": 1.56}, "with zero-point energies": {"r²SCAN": 1.46, "r²SCAN+rVV10": 1.31, "PBEsol": 1.23, "RPBE": 1.56}}, "from HCl, leaving H₂": {"static": {"r²SCAN": 2.44, "r²SCAN+rVV10": 2.28, "PBEsol": 2.17, "RPBE": 2.47}, "with zero-point energies": {"r²SCAN": 2.4, "r²SCAN+rVV10": 2.25, "PBEsol": 2.14, "RPBE": 2.44}}}, "binding energy, eV": {"static": {"r²SCAN": 3.42, "r²SCAN+rVV10": 3.49, "PBEsol": 3.51, "RPBE": 3.2}, "with zero-point energies": {"r²SCAN": 3.44, "r²SCAN+rVV10": 3.52, "PBEsol": 3.54, "RPBE": 3.23}}, "agreement": "r²SCAN, r²SCAN+rVV10, PBEsol and RPBE put the static binding energy from 3.20 to 3.51 eV, a spread of 9% of r²SCAN's value.", "log₁₀ of the vacancies per host atom that would trap half of the guests": {"100 °C": {"r²SCAN": -47.0, "r²SCAN+rVV10": -48.0, "PBEsol": -48.3, "RPBE": -44.1}, "400 °C": {"r²SCAN": -26.4, "r²SCAN+rVV10": -27.0, "PBEsol": -27.1, "RPBE": -24.8}, "800 °C": {"r²SCAN": -16.8, "r²SCAN+rVV10": -17.2, "PBEsol": -17.3, "RPBE": -15.8}}, "in r²SCAN": {"form": "The guest is on a site of Al, 0.38 Å from its centre.", "guest's nearest atoms' distances, Å": {"Al": [2.8, 2.8, 2.8, 2.8, 3.24, 3.24, 3.24, 3.24], "Sc": [2.88, 2.88, 2.88, 2.88]}, "guest's Bader charge, e": -1.01, "guest's Bader volume, Å³": 21.0, "quanta of the guest's vibrations, meV": [7, 7, 17], "relaxation volume, Å³": 9.3, "strain energy of the fixed cell, eV": 0.01, "atoms around the guest (x y z from it, Å)": "Al 0.00 -2.17 -1.76; Al -2.17 0.00 -1.76; Al 2.17 0.00 -1.76; Al 0.00 2.17 -1.76; Sc -2.02 -2.02 0.38; Sc 2.02 -2.02 0.38; Sc -2.02 2.02 0.38; Sc 2.02 2.02 0.38; Al 0.00 -2.08 2.49; Al -2.08 0.00 2.49; Al 2.08 0.00 2.49; Al 0.00 2.08 2.49"}}, "at the Sc vacancy": {"lone vacancy's formation energy, eV": {"r²SCAN": 2.48, "r²SCAN+rVV10": 2.55, "PBEsol": 2.49, "RPBE": 2.18}, "solution energy, with the making of the vacancy, eV": {"from Cl₂ gas": {"static": {"r²SCAN": 3.29, "r²SCAN+rVV10": 3.14, "PBEsol": 2.72, "RPBE": 3.01}, "with zero-point energies": {"r²SCAN": 3.3, "r²SCAN+rVV10": 3.15, "PBEsol": 2.73, "RPBE": 3.02}}, "from HCl, leaving H₂": {"static": {"r²SCAN": 4.26, "r²SCAN+rVV10": 4.11, "PBEsol": 3.65, "RPBE": 3.92}, "with zero-point energies": {"r²SCAN": 4.24, "r²SCAN+rVV10": 4.09, "PBEsol": 3.63, "RPBE": 3.9}}}, "binding energy, eV": {"static": {"r²SCAN": 2.54, "r²SCAN+rVV10": 2.62, "PBEsol": 2.92, "RPBE": 2.57}, "with zero-point energies": {"r²SCAN": 2.55, "r²SCAN+rVV10": 2.63, "PBEsol": 2.93, "RPBE": 2.58}}, "agreement": "r²SCAN, r²SCAN+rVV10, PBEsol and RPBE put the static binding energy from 2.54 to 2.92 eV, a spread of 15% of r²SCAN's value.", "log₁₀ of the vacancies per host atom that would trap half of the guests": {"100 °C": {"r²SCAN": -33.9, "r²SCAN+rVV10": -35.0, "PBEsol": -39.1, "RPBE": -34.3}, "400 °C": {"r²SCAN": -18.6, "r²SCAN+rVV10": -19.2, "PBEsol": -21.5, "RPBE": -18.8}, "800 °C": {"r²SCAN": -11.5, "r²SCAN+rVV10": -11.9, "PBEsol": -13.3, "RPBE": -11.7}}, "in r²SCAN": {"form": "The guest is on a site of Sc, 0.0 Å from its centre.", "guest's nearest atoms' distances, Å": {"Al": [2.85, 2.85, 2.85, 2.85, 2.85, 2.85, 2.85, 2.85, 2.85, 2.85, 2.85, 2.85]}, "guest's Bader charge, e": -1.09, "guest's Bader volume, Å³": 19.5, "quanta of the guest's vibrations, meV": [18, 18, 18], "relaxation volume, Å³": 5.7, "strain energy of the fixed cell, eV": 0.01, "atoms around the guest (x y z from it, Å)": "Al 2.02 2.02 0.00; Al -2.02 2.02 0.00; Al 2.02 -2.02 0.00; Al -2.02 -2.02 0.00; Al 2.02 0.00 2.02; Al -2.02 0.00 2.02; Al 0.00 2.02 2.02; Al 0.00 -2.02 2.02; Al 2.02 0.00 -2.02; Al -2.02 0.00 -2.02; Al 0.00 2.02 -2.02; Al 0.00 -2.02 -2.02"}}}, "run_times": ["a perfect crystal, relaxed in r²SCAN in VASP, 4 runs (1 to 4 atoms): 45 to 265 s each on 32 vCPUs (AMD EPYC).", "a perfect crystal, relaxed in PBEsol in VASP, 3 runs (1 to 4 atoms): 27 to 106 s each on 32 vCPUs (AMD EPYC).", "a perfect crystal, relaxed in RPBE in VASP, 3 runs (1 to 4 atoms): 27 to 97 s each on 32 vCPUs (AMD EPYC).", "a perfect crystal, relaxed in r²SCAN+rVV10 in VASP, 3 runs (1 to 4 atoms): 52 to 306 s each on 32 vCPUs (AMD EPYC).", "a reference gas, relaxed in r²SCAN in VASP, with its vibrations, 3 runs (2 atoms): 197 to 272 s each on 16 vCPUs (AMD EPYC).", "a reference gas, relaxed in PBEsol in VASP, with its vibrations, 3 runs (2 atoms): 118 to 195 s each on 16 vCPUs (AMD EPYC).", "a reference gas, relaxed in RPBE in VASP, with its vibrations, 3 runs (2 atoms): 90 to 118 s each on 16 vCPUs (AMD EPYC).", "a reference gas, relaxed in r²SCAN+rVV10 in VASP, with its vibrations, 3 runs (2 atoms): 550 to 918 s each on 16 vCPUs (AMD EPYC).", "single points in r²SCAN and r²SCAN+rVV10 in VASP, with Bader charges by critic2, and r²SCAN's levels on the fine mesh, 8 runs (107 to 109 atoms): 1,642 to 2,433 s each on 32 vCPUs (AMD EPYC, Intel Xeon).", "a PBEsol single point in VASP, on the coarse mesh, 8 runs (107 to 109 atoms): 267 to 510 s each on 16 vCPUs (AMD EPYC, Intel Xeon).", "a RPBE single point in VASP, on the coarse mesh, 8 runs (107 to 109 atoms): 428 to 884 s each on 16 vCPUs (AMD EPYC, Intel Xeon).", "a search for forms and paths with the learned potential PET-OMat-S 1.0, which only proposes structures (109 atoms): 486 s on 8 vCPUs (AMD EPYC).", "a search for forms and paths with the learned potential PET-MAD-S 1.6, which only proposes structures (109 atoms): 915 s on 8 vCPUs (AMD EPYC).", "the choice of the next runs, with any further paths from the learned potential PET-OMat-S 1.0, 8 runs: 2 to 149 s each on 4 vCPUs (AMD EPYC, Intel Xeon).", "a r²SCAN single point in VASP, to screen a proposed structure, 16 runs (107 to 109 atoms): 337 to 1,937 s each on 16 vCPUs (AMD EPYC, Intel Xeon).", "a r²SCAN relaxation in VASP, with the guest's force constants, 4 runs (108 to 109 atoms): 1,850 to 4,859 s each on 32 vCPUs (AMD EPYC).", "a r²SCAN search for a saddle in VASP, with the guest's force constants and a descent to its ends, 3 runs (109 atoms): 1,807 to 3,231 s each on 32 vCPUs (AMD EPYC, Intel Xeon).", "a r²SCAN search for a saddle in VASP, from an elastic band, with the guest's force constants and a descent to its ends, 3 runs (109 atoms): 6,196 to 23,342 s each on 32 vCPUs (AMD EPYC, Intel Xeon).", "PBEsol single points in VASP, with and without spin, 4 runs (108 to 109 atoms): 898 to 1,366 s each on 16 vCPUs (AMD EPYC).", "a search for single sites' forms with the learned potential PET-MAD-S 1.6, which only proposes structures, 2 runs (107 atoms): 406 to 412 s each on 4 vCPUs (AMD EPYC).", "a search for single sites' forms with the learned potential PET-OMat-S 1.0, which only proposes structures, 2 runs (107 atoms): 220 to 235 s each on 4 vCPUs (AMD EPYC).", "a r²SCAN relaxation in VASP, 2 runs (107 atoms): 782 to 857 s each on 32 vCPUs (AMD EPYC).", "a search for the guest's forms at a vacancy with the learned potential PET-OMat-S 1.0, which only proposes structures, 4 runs (108 atoms): 66 to 100 s each on 8 vCPUs (AMD EPYC, Intel Xeon).", "a search for the guest's forms at a vacancy with the learned potential PET-MAD-S 1.6, which only proposes structures, 2 runs (108 atoms): 209 to 239 s each on 8 vCPUs (AMD EPYC)."]}